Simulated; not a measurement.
{"formula": "Hf5Ge3P", "space_group": "P6_3/mcm", "property": "orbital make-up of the electronic states", "method": {"name": "r²SCAN, with Löwdin's projections of the states", "program": "our DFT code", "known_error": "In our tests on 61 crystals, our DFT code and VASP agreed within 0.05 eV on a centre and 1 point on a share nine times in ten, but another choice of orbitals often changes a share by 10 to 60% of itself, and typically moves a centre by 0.1 eV, or by 0.3 for an early metal's d and 0.7 for a metal's p."}, "notes": ["Our DFT code projects the states on free atoms' orbitals, made orthogonal by Löwdin's method, and our own script averages over energy, so counts and shares are approximate.", "A shell's centre is the mean energy of the middle 80% of its filled states, over all its element's atoms, and its marks are the means around their 10% and 90% points. Its count includes its share of the bonds, so a formally empty shell has one too.", "Energies are from the Fermi level, and states are counted down to −17 eV. A shell may have gaps between its marks, so its centre is a mean and needn't be a level. Weight in a distant band can pull a mark far out, and the centre too.", "Densities of states are of both spins, and are converged to about 5%, except beside narrow peaks and in dips. Those at the Fermi level are averaged over about 0.1 eV, so beside a steep edge they take in its tail.", "The rest of the states lies in shells that aren't named, such as most elements' outer s, or in no orbital, as between the atoms. Most metals' empty p shells aren't projected on, so their neighbours' counts and shares take in part of that weight.", "These states are calculated without spin–orbit coupling, which would split Hf 5d."], "structure": {"cell": {"a": 8.109, "c": 5.693}, "sites": [["Hf", "4d", "1/3", "2/3", 0], ["Hf", "6g", 0.2622, 0, 0.25], ["Ge", "6g", 0.6027, 0, 0.25], ["P", "2b", 0, 0, 0]], "relaxed_in": "r²SCAN", "starting_structure": "a guess, made by putting other elements into a known structure and scaling its cell"}, "values": {"filled_shells": {"Hf 5d": {"electrons_per_atom": 3.2, "centre_eV": -2.57, "lower_mark_eV": -7.5, "upper_mark_eV": -0.5}, "Ge 4s": {"electrons_per_atom": 1.3, "centre_eV": -9.19, "lower_mark_eV": -10.4, "upper_mark_eV": -5.9}, "Ge 4p": {"electrons_per_atom": 3.0, "centre_eV": -3.16, "lower_mark_eV": -5.7, "upper_mark_eV": -1.4}, "P 3p": {"electrons_per_atom": 3.6, "centre_eV": -4.48, "lower_mark_eV": -7.0, "upper_mark_eV": -1.7}}, "states_at_the_fermi_level_per_eV_per_atom": 0.34, "mean_states_per_eV_per_atom_in_ranges_from_the_fermi_level": {"−1.5 to 0 eV": 0.53, "−0.3 to 0 eV": 0.4, "0 to 0.3 eV": 0.3, "0 to 1.5 eV": 0.39}, "shares_at_the_fermi_level_percent": {"Hf 5d": 81, "Ge 4p": 8, "P 3p": 6, "Ge 4s": 1, "the rest": 5}, "states_at_the_fermi_level_per_eV_per_atom_of_its_element": {"Hf 5d": 0.5, "Ge 4s": 0.005, "Ge 4p": 0.082, "P 3p": 0.17}}, "ground_state": {"method": "r²SCAN", "program": "our DFT code", "energy_above_hull_meV_per_atom": 3, "magnetic_order": "none"}, "notes_on_the_results": {"notes": ["Within 1.5 eV of the Fermi level the density of states, per eV and atom and averaged over about 0.1 eV, is highest (0.75) at the lower end of that range. Within 1.5 eV of the Fermi level it is lowest (0.28) at +0.20 eV."]}, "run_times": {"this_property": ["Our DFT code, r²SCAN single point with density of states (18 atoms, 150 k-points, 1,200-point k-mesh for the density of states): 88 s on 16 vCPUs (Intel Xeon)."]}}